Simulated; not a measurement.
{"subject": "Segregation of Ti to the Σ11 (113)[1-10] symmetric tilt boundary of Al (fcc)", "series": ["Guests at the Σ11 (113)[1-10] symmetric tilt boundary of Al (fcc), in which the guest changes", "Ti at the grain boundaries of Al (fcc), in which the boundary changes", "Ti at the Σ11 (113)[1-10] symmetric tilt boundary of fcc metals, in which the host changes"], "method": "Plane-wave PAW r²SCAN, at a cutoff of 360 eV, with no spin–orbit coupling, zero-point energy or entropy. The periodic cell has 154 sites and one guest for every 0.93 nm² of the boundary, 9.4 Å from its images. Its size is fixed, and its second boundary, whose atoms are held, is 13.4 Å away. The learned potential PET-MAD proposed forms at the boundary from 19 starts. r²SCAN relaxed 4 of those forms, mostly the likeliest to be lowest. The perfect crystal, in a cell of 256 sites, was searched likewise. The starts had the guest both on sites and in holes, and an atom that it replaces goes to the perfect crystal. A guest beside a vacancy wasn't tried, and a large one may lie lower there. Relaxations ran to 0.015 eV/Å, looser than the program's default, on 4 k-points with a Gaussian smearing of 0.25 eV. Each energy is a single point on 24 k-points, at a smearing of 0.15 eV, with a search for lower electronic states, extrapolated to no smearing. In those the program solves a few k-points and interpolates to the rest, which isn't its default, and the search's trials take a coarser mesh. The other cells' meshes are about as dense. The other methods are such single points on r²SCAN's lowest structures, scaled to their own volume of Al: PBEsol (330 eV, lengths × 1.0048) and RPBE (330 eV, lengths × 1.0177). Neighbours are an element's atoms up to 1.25 times as far as its nearest. A segregation energy is a form's energy less that of the guest's lowest form in the perfect crystal, so a negative one means that the boundary binds it. Whether the guest would dissolve or precipitate isn't tested.", "known_errors": "In our tests on 14 cases in metals, twice the area moved the lowest segregation energy by 0.04 eV on average (6% of the mean size, and at most 0.20 eV), and the change in the work of separation by 0.05 eV on average (5% of the mean size, and at most 0.39 eV). Harder searches on other potentials found a form over 0.05 eV lower, in the bulk or at the boundary, in none of 40 random cases, and on the faces in 1 of 40.", "lab_check": "This sort missed its lab check, of segregation energies in metals. Differences between guests' enthalpies in one metal were off by 0.43 eV, or 139% of their measured size. The median of three of our higher-energy boundaries stood for a polycrystal. Ours is the lowest site's energy at 0 K, while a measurement is made hot, and averages over many sites.", "clean_boundary": {"method": "r²SCAN", "crystal": "fcc", "sigma": 11, "disorientation_deg": 50.48, "energy_J_m2": 0.238, "excess_volume_A": 0.19, "work_of_separation_J_m2": 1.95, "roomiest_hole_radius_A": 2.15, "roomiest_hole_radius_in_the_bulk_A": 2.0, "repeat_in_coincidence_cells": 1, "found_by": "A search of 2,033 trials on interatomic potentials, ranked by the learned PET-MAD, varied the grains' slide, the boundary's number of atoms and its repeat, at the crystal's composition. r²SCAN relaxed the lowest candidates, and this is the lowest of those that ended soundly, or the simplest that ties with it."}, "doubts": ["Some of these results are doubtful; see the notes after them."], "in_the_perfect_crystal": [{"form": "in place of Al", "r²SCAN": {"site_without_the_guest": {"neighbours": "12 Al at a mean 2.82 Å", "Voronoi_volume_A3": 15.9}, "guest_to_neighbours_A": {"Al": [2.8, 2.8, 2.8, 2.8, 2.8, 2.8, 2.8, 2.8, 2.8, 2.8, 2.81, 2.81]}, "guest_Voronoi_volume_A3": 15.6, "largest_move_of_the_host_A": 0.03, "guest_Bader_charge_e": 0.91}}], "at_the_boundary": [{"form": "in place of Al, 3.7 Å from the plane (the tightest site)", "such_places_per_nm2": 15.12, "r²SCAN": {"site_without_the_guest": {"neighbours": "12 Al at a mean 2.82 Å", "Voronoi_volume_A3": 15.9}, "guest_to_neighbours_A": {"Al": [2.77, 2.77, 2.8, 2.8, 2.8, 2.8, 2.8, 2.81, 2.81, 2.82, 2.82, 2.84]}, "guest_Voronoi_volume_A3": 15.6, "largest_move_of_the_host_A": 0.04, "guest_Bader_charge_e": 0.91, "segregation_energy_eV": -0.08}}, {"form": "in place of Al, on the plane (the roomiest site)", "such_places_per_nm2": 7.56, "r²SCAN": {"site_without_the_guest": {"neighbours": "12 Al at a mean 2.87 Å", "Voronoi_volume_A3": 17.0}, "guest_to_neighbours_A": {"Al": [2.8, 2.8, 2.82, 2.82, 2.83, 2.83, 2.85, 2.85, 2.85, 2.85, 2.89, 2.89]}, "guest_Voronoi_volume_A3": 16.4, "largest_move_of_the_host_A": 0.05, "guest_Bader_charge_e": 0.95, "segregation_energy_eV": -0.05}}, {"form": "in place of Al, 2.5 Å from the plane", "such_places_per_nm2": 15.12, "r²SCAN": {"site_without_the_guest": {"neighbours": "12 Al at a mean 2.83 Å", "Voronoi_volume_A3": 16.1}, "guest_to_neighbours_A": {"Al": [2.79, 2.79, 2.79, 2.8, 2.8, 2.81, 2.82, 2.82, 2.82, 2.83, 2.83, 2.84]}, "guest_Voronoi_volume_A3": 15.7, "largest_move_of_the_host_A": 0.04, "guest_Bader_charge_e": 0.9, "segregation_energy_eV": -0.01}}, {"form": "in place of Al, 1.3 Å from the plane", "such_places_per_nm2": 15.12, "r²SCAN": {"site_without_the_guest": {"neighbours": "11 Al at a mean 2.82 Å", "Voronoi_volume_A3": 16.5}, "guest_to_neighbours_A": {"Al": [2.68, 2.78, 2.8, 2.8, 2.8, 2.8, 2.8, 2.81, 2.84, 2.84, 2.85]}, "guest_Voronoi_volume_A3": 16.2, "largest_move_of_the_host_A": 0.04, "guest_Bader_charge_e": 0.88, "segregation_energy_eV": 0.23}}], "lowest_form": {"segregation_energy_eV": {"r²SCAN": -0.08, "PBEsol": -0.06, "RPBE": -0.06}, "agreement": "The methods agree on the sign. In r²SCAN, PBEsol and RPBE the boundary binds the guest. They span 0.02 eV, or 25% of the largest."}, "cohesion": {"method": "The cell is parted at the weakest cut that was found for the clean boundary (others may be as weak) by 13 Å of vacuum, with a dipole correction, and relaxed. The change in the work of separation is the guest's energy on the faces less that in its lowest form at the boundary (Rice and Wang's measure), so a positive one strengthens it and a negative one embrittles it. This is ideal brittle parting, with no plasticity, and it matters only as far as the guest gathers there. r²SCAN relaxed 3 of the potential's forms on the faces.", "lab_check": "This sort passed its lab check, of the sign of a guest's effect on cohesion in metals. Most of those measurements are loose, and the size of the change is unchecked.", "with_the_guest_in_its_lowest_form_on_or_just_under_either_face": {"form": "in place of Al, 3.5 Å beneath the outermost plane of a face", "r²SCAN": {"site_without_the_guest": {"neighbours": "12 Al at a mean 2.84 Å", "Voronoi_volume_A3": 16.1}, "guest_to_neighbours_A": {"Al": [2.77, 2.78, 2.8, 2.8, 2.8, 2.81, 2.82, 2.83, 2.83, 2.84, 2.84, 2.85]}, "guest_Voronoi_volume_A3": 15.8, "largest_move_of_the_host_A": 0.1, "guest_Bader_charge_e": 0.91, "change_in_work_function_eV": -0.02, "segregation_energy_eV": -0.04}, "change_in_work_of_separation_eV_per_guest": {"r²SCAN": 0.04, "PBEsol": 0.06, "RPBE": 0.05}, "at_this_coverage": {"r²SCAN": {"J_m2": 0.01, "percent_of_the_clean_work": 0.4}}, "agreement": "In PBEsol it raises the work of separation of the boundary. In r²SCAN and RPBE the value is within 0.05 eV of zero. They span 0.02 eV, or 33% of the largest."}, "with_the_guest_left_where_that_cut_finds_it": "the same form"}, "structure": {"about": "The lowest form at the boundary, relaxed in r²SCAN, in Å, from the guest outwards. The boundary is normal to z.", "cell": [[9.886, 4.684, 0.0], [0.0, 9.368, 0.0], [0.0, 0.0, 26.878]], "atoms": "Ti 0.00 0.00 0.00; Al -1.41 0.45 2.34; Al 1.41 0.46 2.34; Al 2.80 0.02 -0.03; Al -2.80 0.02 -0.02; Al 0.00 -2.53 -1.19; Al -1.40 -2.10 1.22; Al 1.41 -2.10 1.21; Al 1.39 -0.40 -2.41; Al -1.39 -0.40 -2.41; Al 1.39 2.13 -1.20; Al -1.40 2.13 -1.20; Al 0.00 2.57 1.20; Al -2.84 -2.55 -1.22; Al 2.84 -2.55 -1.22; Al 0.00 1.74 -3.64; Al -2.85 2.60 1.23; Al 2.84 2.61 1.23; Al 0.01 -1.73 3.71; Al 0.00 -4.24 2.35; Al 4.22 0.47 2.35; Al -4.22 0.47 2.35; Al 4.22 -2.09 1.21; Al -4.22 -2.09 1.21; Al -1.41 -2.95 -3.61; Al 1.42 -2.95 -3.61; Al 4.22 2.14 -1.21; Al -4.22 2.14 -1.20; Al -1.42 -4.67 -0.03; Al -4.22 -0.42 -2.44; Al 4.22 -0.42 -2.44; Al 2.80 1.72 -3.62; Al -2.80 1.72 -3.62; Al 1.42 4.70 -0.03; Al 0.00 -0.81 -4.84; Al 0.00 4.27 -2.44; Al -2.80 -1.69 3.68; Al -1.41 2.99 3.67; Al 2.82 -1.69 3.68; Al 1.43 3.00 3.67; Al -1.39 0.45 5.00; Al 1.43 0.45 5.00; Al -2.84 -4.22 2.35; Al -2.82 -0.83 -4.85; Al 2.82 -0.83 -4.85; Al 2.83 4.27 -2.44; Al -4.25 -4.66 -0.03; Al -2.83 -5.10 -2.44; Al -4.25 -2.97 -3.62; Al 2.83 5.15 2.35; Al 4.25 4.70 -0.03; Al -1.41 1.32 -6.04; Al 1.41 1.32 -6.04; Al 1.41 3.87 -4.86; Al -1.41 3.87 -4.86; Al 4.27 3.01 3.68; Al 0.02 -4.24 5.02; Al -4.22 0.46 5.02; Al 4.26 0.46 5.02; Al -1.40 -2.09 6.15; Al 1.43 -2.09 6.15; Al 0.01 2.59 6.14; Al 0.00 -3.36 -6.03; Al -2.80 -4.22 5.01; Al -2.81 2.59 6.14; Al 2.83 2.59 6.14; Al 0.02 0.03 7.40; Al -2.82 -3.37 -6.03; Al 4.23 1.31 -6.03; Al -4.23 1.31 -6.04; Al 4.24 3.86 -4.85; Al 1.41 -1.25 -7.29; Al -1.41 -1.25 -7.29; Al 2.85 5.15 5.01; Al -4.22 -2.09 6.15; Al 4.25 -2.09 6.15; Al -2.81 0.03 7.40; Al 2.84 0.03 7.40; Al 0.00 3.44 -7.29; Al 0.00 0.89 -8.42; Al -4.24 -5.51 -4.85; Al -4.25 -6.36 3.68; Al 4.26 6.40 -3.63; Al 4.24 -1.25 -7.28; Al -4.24 -1.25 -7.28; Al 2.82 3.44 -7.29; Al -1.40 -4.66 7.39; Al 1.43 4.71 7.40; Al 2.82 0.89 -8.42; Al -2.83 0.89 -8.42; Al 0.01 -2.52 8.58; Al -1.40 2.16 8.58; Al 1.42 2.16 8.58; Al 2.82 6.00 -6.03; Al -1.41 -3.80 -8.42; Al 1.41 -3.80 -8.42; Al -2.81 -2.52 8.58; Al 2.84 -2.52 8.58; Al -4.22 -4.65 7.40; Al 4.25 4.72 7.40; Al -4.22 2.17 8.58; Al -2.82 -5.93 -7.29; Al 4.25 2.17 8.58; Al 0.00 -1.65 -9.75; Al -1.40 -0.39 9.81; Al 1.42 -0.39 9.81; Al -4.24 -3.80 -8.42; Al 2.82 -1.65 -9.75; Al -2.83 -1.65 -9.75; Al 1.41 3.03 -9.75; Al -1.41 3.03 -9.75; Al -4.22 -0.39 9.81; Al 4.25 -0.39 9.81; Al 0.01 4.29 9.80; Al 4.24 5.57 -8.42; Al 4.24 3.03 -9.75; Al 2.83 4.29 9.81; Al 0.00 0.89 -11.09; Al 0.01 1.74 11.00; Al -2.81 -5.08 9.81; Al -1.40 -2.95 10.99; Al 1.42 -2.95 11.00; Al 2.82 0.89 -11.09; Al -2.83 0.89 -11.09; Al -2.82 1.74 11.00; Al 2.83 1.74 11.00; Al -1.41 -3.80 -11.09; Al 1.41 -3.80 -11.09; Al -4.23 -2.95 10.99; Al 0.01 -0.82 12.23; Al 1.42 -1.25 -12.22; Al -1.41 -1.25 -12.22; Al -4.24 -6.33 -9.75; Al -4.24 -3.80 -11.09; Al -2.82 -0.82 12.22; Al 2.83 -0.82 12.22; Al 0.00 3.44 -12.22; Al -1.41 3.86 12.22; Al 1.42 3.86 12.22; Al -4.23 -1.25 -12.22; Al 4.24 -1.25 -12.22; Al 2.83 3.44 -12.22; Al 4.24 5.57 -11.09; Al 4.25 6.42 11.00; Al 4.24 3.86 12.22; Al 1.41 1.32 13.40; Al -1.41 1.31 13.40; Al 0.00 -3.37 13.41; Al -2.82 -5.93 -12.22; Al -4.23 -5.50 12.22; Al -2.82 -3.37 13.40; Al -4.23 1.31 13.40; Al 4.24 1.31 13.40; Al 2.83 6.00 13.40"}, "notes_on_the_results": {"doubts": ["In our tests transition metals in aluminium still felt their images in cells of this size, so the values may be off by about 0.1 eV, which can be all of a weak binding."]}, "run_times": ["relaxations with the learned potential PET-MAD, which propose the guest's sites, 3 runs (154 to 256 atoms): 129 to 371 s each on 16 vCPUs (AMD EPYC, Intel Xeon).", "r²SCAN relaxation, 15 runs (154 to 257 atoms): 44 to 487 s each on 8 vCPUs (AMD EPYC, Intel Xeon).", "r²SCAN single point, with a search for lower electronic states, in the DFT code (256 atoms): 18 s on one H200.", "r²SCAN single point, with a search for lower electronic states, in the DFT code (256 atoms): 140 s on 32 vCPUs (AMD EPYC).", "PBEsol stresses of the perfect crystal, for its lattice, in the DFT code (1 atoms): 4 s on 16 vCPUs (AMD EPYC).", "PBEsol single point, with a search for lower electronic states, in the DFT code, 6 runs (154 to 256 atoms): 14 to 24 s each on one H100.", "RPBE stresses of the perfect crystal, for its lattice, in the DFT code (1 atoms): 4 s on 16 vCPUs (AMD EPYC).", "RPBE single point, with a search for lower electronic states, in the DFT code, 6 runs (154 to 256 atoms): 14 to 28 s each on one H100.", "r²SCAN single point, with a search for lower electronic states, in the DFT code, 5 runs (154 atoms): 204 to 472 s each on 16 vCPUs (AMD EPYC, Intel Xeon).", "r²SCAN single point, with a search for lower electronic states, in the DFT code, 2 runs (154 atoms): 24 to 31 s each on one H100."]}